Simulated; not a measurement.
{"material": "I-42d AgAlS₂(110) on I4/mcm BaTe₂(101)", "family": "junctions of semiconductors and insulators", "design": {"substrate": "BaTe2", "film": "AgAlS2", "fit": 1}, "method": "One abrupt interface between two stoichiometric slabs in vacuum, at 0 K, with the film strained to the substrate. Indices are on the axes of each space group's standard setting. Each crystal was relaxed beforehand in r²SCAN+rVV10 in VASP. The learned potential PET-MAD ranked its faces and endings, and with D3 chose the arrangement, and but for magnetic metals and some other magnets set the film's thinning and inner displacements and each slab's far face, which DFT holds as they are. r²SCAN+rVV10 in our DFT code (PAW, 480 eV, dipole correction) relaxed up to 6 Å on each side of the interface, and the same atoms of each slab alone, for up to three pairs of endings. The values are those of the pair with the highest work of separation less the cost of its two cuts, which is the potential's less what the bare slabs gain in DFT. Band edges are those of the unstrained bulk crystals in HSE06, plus any spin–orbit shift from r²SCAN in VASP, lined up by the atoms' potentials in each slab's middle, and followed to the interface along any field there.", "check_against_measurements": {"summary": "The valence offsets were compared with published measurements on 103 pairs, whatever face was measured, and the conduction offsets on 40, many of them derived from measured gaps. They were 0.91 and 0.93 eV off (root mean square). Half of the valence offsets were within 0.38 eV, but 19 missed by over 1 eV, and the worst by 3.9 eV. Sorted afterwards, those with a face that is said to be made neutral by a partly filled plane, or with a warning of a field, did no better than predicting no change, and those with a gap of over 6 eV were about 1.2 eV off. The work and the dipole are unchecked. About a fifth of the library was added after this comparison: most of its magnets, ordered alloys and semimetals, every crystal of over 24 atoms, and those with Pr, Nd or a noble gas.", "properties": {"valence offset": {"bar": "missed, with a mean error in a change of 0.92 eV, against a bar of 0.35 and 1.76 for predicting no change", "least_change_taken_as_resolved": "0.95 eV"}, "conduction offset": {"bar": "missed, with a mean error in a change of 0.70 eV, against a bar of 0.35 and 1.42 for predicting no change", "least_change_taken_as_resolved": "0.95 eV"}}}, "known_limit": "Our DFT code often warns that a k-mesh, which is shifted off Γ, lacks the crystal's symmetry. For 107 bulk crystals with that warning, the HSE06 gaps were within 0.1 eV of VASP's. Its effect on the slabs is untested.", "warnings": ["Nothing tests how far the two crystals would react in time, or whether this interface could be grown. Other faces, endings or oxygen contents can give very different values."], "caution": "Some of these results are doubtful; see the notes after them.", "substrate": {"formula": "BaTe2", "space_group": "I4/mcm", "lattice_lengths_A": [7.206, 7.206, 8.941], "face": "(101)", "cells_in_the_ending": 1, "outer_planes_before_relaxing": "Te, Ba at 0.6 Å, Te at 1.3 Å, Te at 2.8 Å", "on_the_relaxed_bare_face": "each element's outermost atom lies at a depth of 0.0 Å for Te and 0.5 Å for Ba", "hse06_gap_eV": 1.08, "r2scan_rvv10_gap_without_spin_orbit_coupling_eV": 0.75, "spin_orbit_coupling_included": true, "bare_ionisation_energy_eV": 4.45, "bare_electron_affinity_eV": 3.37}, "film": {"formula": "AgAlS2", "space_group": "I-42d", "lattice_lengths_A": [5.707, 5.707, 10.278], "face": "(110)", "cells_in_the_ending": 1, "outer_planes_before_relaxing": "AgAlS, S at 0.4 Å, AgAlS at 2.1 Å, S at 2.4 Å", "on_the_relaxed_bare_face": "each element's outermost atom lies at a depth of 0.0 Å for S, 1.0 Å for Ag and 1.1 Å for Al", "note": "The lattice lengths are the unstrained crystal's, and the bare levels the strained film's.", "hse06_gap_eV": 3.19, "r2scan_rvv10_gap_without_spin_orbit_coupling_eV": 2.51, "spin_orbit_coupling_included": true, "bare_ionisation_energy_eV": 6.95, "bare_electron_affinity_eV": 3.76}, "fit": "3 cells of AgAlS₂(110) on 3 of BaTe₂(101), with [1-11] along [11-1], in 124.1 Å² and 180 atoms; the film is strained by +3.8% and −3.9% in the plane and −0.1% along its normal", "values": {"valence_offset_eV": -1.31, "conduction_offset_eV": 0.8, "work_of_separation_J_per_m2": 0.62, "shortest_distance_across_A": 2.6, "interface_dipole_eV": 1.2, "alignment": "straddling (type I), with the lower conduction edge in BaTe₂ and the higher valence edge in BaTe₂"}, "standard_errors": {}, "definitions": {"valence_offset_eV": "The film's valence edge less the substrate's.", "conduction_offset_eV": "The film's conduction edge less the substrate's.", "work_of_separation_J_per_m2": "The energy to part the interface into two relaxed slabs, with the film still strained.", "shortest_distance_across_A": "The shortest distance between an atom of the substrate and one of the film.", "interface_dipole_eV": "How far joining raises the film's levels against the substrate's, from where a common vacuum level puts them."}, "search": ["the learned potential PET-MAD, with D3's dispersion, relaxed 32 placings, and has a work of separation of 0.63 J/m² for this one", "BaTe₂ ends, before relaxing and in one cell of its face, in Te, Ba at 0.6 Å, Te at 1.3 Å, Te at 2.8 Å", "AgAlS₂ ends, before relaxing and in one cell of its face, in AgAlS, S at 0.4 Å, AgAlS at 2.1 Å, S at 2.4 Å"], "other_endings": [], "bonding": "shortest distance across 2.60 Å (Al–Te, the film's atom first); contacts within 1.17 times their covalent radii and 0.7 Å of both atoms' shortest: Al–Te 1.6 per nm² at 2.60–2.70 Å, Ag–Te 1.6 per nm² at 2.94–2.99 Å, S–Ba 4.0 per nm² at 3.08–3.45 Å, Ag–Ba 0.8 per nm² at 3.86 Å", "structure": {"cell_A": [[6.779, 0.0, 0.0], [-2.066, 18.312, 0.0], [0.0, 0.0, 53.76]], "symbols": "Te Ba Te Te Ba Te Te Ba Te Te Ba Te Te Ba Te Te Ba Te Te Ba Te Te Ba Te Te Ba Te Te Ba Te Te Ba Te Te Ba Te Te Ba Te Te Ba Te Te Ba Te Te Ba Te Te Ba Te Te Ba Te Te Ba Te Te Ba Te Te Ba Te Te Ba Te Te Ba Te Te Ba Te S Ag Al S S Ag Al S S Ag Al S S Ag Al S S Ag Al S S Ag Al S S Ag Al S S Ag Al S S Ag Al S S Ag Al S S Ag Al S S Ag Al S S Ag Al S S Ag Al S S Ag Al S S Ag Al S S Ag Al S S Ag Al S S Ag Al S S Ag Al S S Ag Al S S Ag Al S S Ag Al S S Ag Al S S Ag Al S S Ag Al S S Ag Al S", "substrate_atoms": 72, "positions_from_the_learned_potential_A": [[-1.74, 18.06, 6.95], [4.34, 2.07, 7.67], [1.76, 4.55, 8.09], [-0.22, 3.31, 9.94], [4.15, 5.92, 10.41], [3.69, 0.81, 11.05], [3.68, 3.11, 12.64], [0.29, 4.07, 13.28], [0.9, 0.6, 13.91], [2.63, 5.69, 15.45], [3.24, 2.22, 16.08], [-0.15, 3.18, 16.72], [-0.15, 5.51, 18.26], [6.19, 0.37, 18.89], [3.85, 3.01, 19.52], [1.75, 1.99, 21.06], [6.19, 4.63, 21.7], [2.8, 5.59, 22.33], [5.7, 1.8, 23.89], [2.24, 2.62, 24.48], [-0.3, 5.41, 25.43], [4.07, 3.69, 27.06], [5.37, 0.45, 27.57], [2.07, 1.89, 28.02], [4.15, 5.86, 6.95], [1.39, 8.18, 7.67], [-1.19, 10.65, 8.09], [3.61, 9.41, 9.94], [1.2, 12.03, 10.41], [0.74, 6.91, 11.05], [0.73, 9.21, 12.64], [4.12, 10.18, 13.28], [4.73, 6.71, 13.91], [-0.32, 11.8, 15.45], [0.29, 8.33, 16.08], [3.68, 9.29, 16.72], [3.68, 11.62, 18.26], [3.24, 6.48, 18.89], [0.9, 9.11, 19.52], [5.58, 8.1, 21.06], [3.24, 10.73, 21.7], [-0.15, 11.69, 22.33], [2.83, 7.96, 23.77], [-0.56, 8.9, 24.51], [3.77, 11.42, 25.35], [1.67, 10.32, 26.83], [2.6, 6.82, 27.04], [-0.73, 6.99, 27.73], [1.21, 11.96, 6.95], [-1.56, 14.28, 7.67], [2.64, 16.75, 8.09], [0.66, 15.52, 9.94], [-1.75, 18.13, 10.41], [4.58, 13.02, 11.05], [4.56, 15.32, 12.64], [1.17, 16.28, 13.28], [1.78, 12.81, 13.91], [3.51, 17.9, 15.45], [4.12, 14.43, 16.08], [0.73, 15.39, 16.72], [0.73, 17.72, 18.26], [0.29, 12.58, 18.89], [4.73, 15.21, 19.52], [2.63, 14.2, 21.06], [0.29, 16.83, 21.7], [3.68, 17.79, 22.33], [-0.2, 13.95, 24.0], [3.24, 14.9, 24.48], [1.12, 17.64, 24.98], [-0.99, 16.47, 26.44], [-0.47, 13.19, 27.57], [3.29, 15.22, 27.88], [1.52, 14.76, 46.81], [-0.82, 10.79, 45.81], [3.18, 13.9, 45.79], [3.67, 11.77, 46.18], [4.68, 14.77, 44.4], [0.5, 14.13, 44.62], [4.48, 17.01, 44.26], [0.77, 11.63, 44.02], [4.12, 11.57, 42.45], [3.61, 14.08, 42.15], [-0.48, 10.96, 42.27], [1.19, 14.83, 42.14], [0.45, 11.78, 40.4], [4.44, 17.13, 40.31], [0.32, 14.01, 40.22], [4.92, 14.63, 40.05], [1.53, 14.62, 38.42], [-0.52, 11.02, 38.16], [3.71, 14.01, 38.25], [3.84, 11.78, 38.07], [4.62, 14.84, 36.36], [0.26, 14.08, 36.27], [4.49, 17.06, 36.18], [0.75, 11.58, 36.02], [4.14, 11.59, 34.38], [3.48, 14.1, 34.17], [-0.48, 10.91, 34.27], [1.08, 14.88, 34.0], [0.55, 11.79, 32.49], [3.07, 11.43, 31.99], [0.02, 13.97, 32.2], [4.63, 14.61, 31.95], [1.09, 14.38, 30.29], [-0.99, 10.99, 30.74], [3.37, 13.94, 30.13], [3.88, 11.84, 29.59], [5.15, 2.55, 46.81], [0.75, 16.9, 45.81], [0.04, 1.69, 45.79], [-1.53, 17.88, 46.18], [1.54, 2.57, 44.4], [4.13, 1.92, 44.62], [1.34, 4.8, 44.26], [2.34, 17.74, 44.02], [-1.09, 17.67, 42.45], [0.47, 1.87, 42.15], [1.09, 17.06, 42.27], [4.83, 2.62, 42.14], [2.02, 17.89, 40.4], [1.3, 4.92, 40.31], [3.95, 1.8, 40.22], [1.78, 2.42, 40.05], [5.17, 2.42, 38.42], [1.05, 17.12, 38.16], [0.57, 1.8, 38.25], [-1.37, 17.89, 38.07], [1.48, 2.63, 36.36], [3.9, 1.87, 36.27], [1.35, 4.85, 36.18], [2.32, 17.68, 36.02], [-1.08, 17.74, 34.39], [0.63, 1.93, 34.02], [1.1, 17.12, 34.18], [4.97, 2.61, 34.06], [2.02, 17.92, 32.27], [4.49, 17.18, 32.25], [4.15, 1.87, 32.09], [2.0, 2.62, 32.02], [5.41, 2.54, 30.34], [0.56, 16.81, 30.47], [0.77, 1.76, 30.35], [-1.55, 17.92, 29.97], [-0.06, 8.66, 46.81], [4.38, 4.69, 45.81], [1.61, 7.8, 45.79], [2.1, 5.67, 46.18], [3.11, 8.67, 44.4], [5.7, 8.02, 44.62], [2.91, 10.9, 44.26], [5.97, 5.53, 44.02], [2.55, 5.46, 42.45], [2.04, 7.97, 42.15], [4.72, 4.86, 42.27], [-0.38, 8.72, 42.14], [5.66, 5.68, 40.4], [2.87, 11.02, 40.31], [5.52, 7.91, 40.22], [3.35, 8.53, 40.05], [-0.04, 8.52, 38.42], [4.69, 4.92, 38.16], [2.14, 7.91, 38.25], [2.27, 5.68, 38.07], [3.05, 8.73, 36.36], [5.47, 7.97, 36.27], [2.92, 10.96, 36.18], [5.95, 5.47, 36.02], [2.6, 5.46, 34.4], [2.07, 7.92, 34.08], [4.79, 4.83, 34.19], [-0.33, 8.68, 34.07], [5.59, 5.66, 32.24], [1.34, 5.18, 32.17], [5.46, 7.89, 32.2], [3.38, 8.8, 32.07], [-0.09, 8.59, 30.44], [4.86, 5.05, 29.55], [1.86, 7.63, 30.97], [2.38, 5.81, 29.95]], "relaxed_positions_A": [[-1.74, 18.06, 6.95], [4.34, 2.07, 7.67], [1.76, 4.55, 8.09], [-0.22, 3.31, 9.94], [4.15, 5.92, 10.41], [3.69, 0.81, 11.05], [3.68, 3.11, 12.64], [0.29, 4.07, 13.28], [0.9, 0.6, 13.91], [2.63, 5.69, 15.45], [3.24, 2.22, 16.08], [-0.15, 3.18, 16.72], [-0.15, 5.51, 18.26], [6.19, 0.37, 18.89], [3.85, 3.01, 19.52], [1.75, 1.99, 21.06], [6.19, 4.63, 21.7], [2.8, 5.59, 22.33], [5.68, 1.8, 23.89], [2.22, 2.63, 24.49], [-0.29, 5.42, 25.37], [4.07, 3.67, 27.04], [5.37, 0.44, 27.6], [2.08, 1.87, 28.02], [4.15, 5.86, 6.95], [1.39, 8.18, 7.67], [-1.19, 10.65, 8.09], [3.61, 9.41, 9.94], [1.2, 12.03, 10.41], [0.74, 6.91, 11.05], [0.73, 9.21, 12.64], [4.12, 10.18, 13.28], [4.73, 6.71, 13.91], [-0.32, 11.8, 15.45], [0.29, 8.33, 16.08], [3.68, 9.29, 16.72], [3.68, 11.62, 18.26], [3.24, 6.48, 18.89], [0.9, 9.11, 19.52], [5.58, 8.1, 21.06], [3.24, 10.73, 21.7], [-0.15, 11.69, 22.33], [2.81, 7.97, 23.76], [-0.57, 8.88, 24.52], [3.77, 11.42, 25.31], [1.69, 10.3, 26.8], [2.63, 6.79, 27.03], [-0.7, 6.99, 27.71], [1.21, 11.96, 6.95], [-1.56, 14.28, 7.67], [2.64, 16.75, 8.09], [0.66, 15.52, 9.94], [-1.75, 18.13, 10.41], [4.58, 13.02, 11.05], [4.56, 15.32, 12.64], [1.17, 16.28, 13.28], [1.78, 12.81, 13.91], [3.51, 17.9, 15.45], [4.12, 14.43, 16.08], [0.73, 15.39, 16.72], [0.73, 17.72, 18.26], [0.29, 12.58, 18.89], [4.73, 15.21, 19.52], [2.63, 14.2, 21.06], [0.29, 16.83, 21.7], [3.68, 17.79, 22.33], [-0.2, 13.97, 24.01], [3.25, 14.89, 24.49], [1.13, 17.64, 24.96], [-0.96, 16.44, 26.39], [-0.44, 13.19, 27.63], [3.27, 15.2, 27.86], [1.52, 14.75, 46.82], [-0.82, 10.78, 45.81], [3.19, 13.89, 45.8], [3.68, 11.76, 46.19], [4.69, 14.77, 44.41], [0.5, 14.12, 44.62], [4.49, 17.0, 44.27], [0.77, 11.62, 44.03], [4.12, 11.56, 42.46], [3.62, 14.07, 42.16], [-0.48, 10.95, 42.28], [1.2, 14.82, 42.15], [0.45, 11.78, 40.41], [4.44, 17.12, 40.31], [0.32, 14.0, 40.22], [4.93, 14.62, 40.06], [1.54, 14.62, 38.42], [-0.52, 11.01, 38.17], [3.71, 14.0, 38.25], [3.85, 11.77, 38.07], [4.63, 14.83, 36.37], [0.27, 14.07, 36.28], [4.5, 17.05, 36.19], [0.75, 11.57, 36.02], [4.14, 11.57, 34.39], [3.48, 14.09, 34.18], [-0.47, 10.91, 34.28], [1.08, 14.88, 34.0], [0.54, 11.78, 32.48], [3.08, 11.43, 31.98], [0.03, 13.96, 32.22], [4.64, 14.61, 31.95], [1.1, 14.38, 30.31], [-1.01, 11.0, 30.75], [3.37, 13.94, 30.14], [3.87, 11.85, 29.56], [5.16, 2.54, 46.82], [0.75, 16.89, 45.81], [0.04, 1.68, 45.8], [-1.53, 17.87, 46.19], [1.55, 2.56, 44.41], [4.14, 1.91, 44.62], [1.35, 4.79, 44.27], [2.34, 17.73, 44.03], [-1.08, 17.66, 42.46], [0.47, 1.86, 42.16], [1.09, 17.06, 42.28], [4.83, 2.61, 42.15], [2.03, 17.88, 40.41], [1.3, 4.91, 40.31], [3.96, 1.79, 40.22], [1.78, 2.41, 40.06], [5.17, 2.41, 38.42], [1.06, 17.11, 38.17], [0.57, 1.79, 38.25], [-1.36, 17.88, 38.07], [1.49, 2.62, 36.37], [3.9, 1.86, 36.28], [1.36, 4.85, 36.19], [2.32, 17.67, 36.02], [-1.07, 17.73, 34.4], [0.64, 1.93, 34.02], [1.1, 17.12, 34.19], [4.98, 2.6, 34.06], [2.02, 17.91, 32.27], [4.5, 17.2, 32.26], [4.15, 1.86, 32.1], [2.0, 2.62, 32.02], [5.41, 2.53, 30.34], [0.56, 16.81, 30.49], [0.77, 1.75, 30.37], [-1.55, 17.91, 29.96], [-0.05, 8.65, 46.82], [4.39, 4.68, 45.81], [1.62, 7.79, 45.8], [2.11, 5.66, 46.19], [3.12, 8.66, 44.41], [5.71, 8.01, 44.62], [2.92, 10.9, 44.27], [5.98, 5.52, 44.03], [2.55, 5.46, 42.46], [2.04, 7.96, 42.16], [4.73, 4.85, 42.28], [-0.37, 8.71, 42.15], [5.66, 5.67, 40.41], [2.87, 11.02, 40.31], [5.53, 7.9, 40.22], [3.35, 8.52, 40.06], [-0.03, 8.51, 38.42], [4.69, 4.91, 38.17], [2.14, 7.9, 38.25], [2.28, 5.67, 38.07], [3.06, 8.72, 36.37], [5.48, 7.96, 36.28], [2.93, 10.95, 36.19], [5.96, 5.47, 36.02], [2.6, 5.44, 34.4], [2.08, 7.92, 34.11], [4.8, 4.83, 34.19], [-0.33, 8.68, 34.07], [5.6, 5.66, 32.25], [1.34, 5.17, 32.16], [5.46, 7.88, 32.2], [3.37, 8.79, 32.08], [-0.09, 8.58, 30.43], [4.89, 5.04, 29.56], [1.87, 7.64, 30.94], [2.41, 5.81, 29.95]], "largest_force_eV_per_A": 0.039}, "notes_on_the_results": {"warnings": ["The slab of BaTe₂ carries a field, by which its levels are put 0.15 eV lower at the interface than in its middle. The values are less sure for that.", "Alone, the slab of BaTe₂ has states deep in its gap, as a face that isn't fully reconstructed does. Its bare levels, the dipole and the work may therefore be far from a real surface's, and so may the line-up where the crystals hardly bond.", "The joined cell has next to no gap in r²SCAN, so the offsets depend on how the states there are filled.", "The joined cell has rearranged, moving an atom of Te in BaTe₂ by 1.2 Å, and another search could end elsewhere.", "Alone, the slab of BaTe₂ has rearranged, moving an atom of Te by 1.7 Å. Its bare levels are that slab's, and the work is measured against it."]}, "run_times": ["structure search with the learned potential PET-MAD and D3 (180 atoms): 568 s on 16 vCPUs (AMD EPYC).", "r²SCAN+rVV10 potentials and edges of a bulk crystal in our DFT code, 2 runs (6 to 8 atoms): 5 to 13 s each on 16 vCPUs (AMD EPYC, Intel Xeon).", "HSE06 band edges of a bulk crystal in our DFT code, 2 runs (6 to 8 atoms): 9 to 25 s each on 16 vCPUs (AMD EPYC).", "r²SCAN+rVV10 relaxation of a slab in our DFT code, 3 runs (72 to 180 atoms): 189 to 863 s each on 16 vCPUs (Intel Xeon).", "r²SCAN+rVV10 single point of a slab in our DFT code, 3 runs (72 to 180 atoms): 131 to 509 s each on 16 vCPUs (Intel Xeon)."]}